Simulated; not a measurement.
{"series": "Thermal ALD on hexagonal MoSi₂(10-11) from Mo((CH3)3CN)2(N(CH3)2)2", "what_changes": "the co-reactant", "about": "These values are gathered from the members' own records, and the series may have further members that aren't given here. A pair of members is compared in the methods that have both. The methods disagree on it if two put it in opposite orders, each by more than any stated margin, and it's otherwise too close to tell if one is within that margin. Signs are counted likewise. A percentage is null where the mean size is within the margin. Agreement between methods doesn't show that they're right.", "quantities": [{"quantity": "the width of the film's window of self-limited growth up to 400 °C, in K (25 for each temperature in it)", "methods_and_checks": ["Our own mean-field simulations of thermal ALD on one face of the film, every 25 °C from 50 to 650 °C, with rate constants from plane-wave DFT: rev-vdW-DF2's structures and vibrations, and each functional's single points. Doses are 10 Pa of the precursor for 2 s and 100 Pa of each co-reactant for 10 s. optB88-vdW is close kin to rev-vdW-DF2, and RPBE has no dispersion, which can give a molecule a false barrier to landing. The model has only the film's own surface and buries free carbon only where a quantity says so, so it can miss the decomposition that ends a real window. It assumes that by-products never return, so that an uphill cycle can run, that a dose of Si or B limits itself, and that just one layer of a compound film can react in a cycle, and mixes freely. It also assumes that H and a co-reactant's own species don't crowd the precursor's, though in DFT's layers they do. Many windows rest on that, so a note gives rev-vdW-DF2's value with shared crowding where it differs. Each cycle has its own list of steps, whose choice can change a carbon-bearing precursor's growth hundreds of times, and decide whether there is any. A full layer can jam, since a step's products need their whole size in it, which can give a false lack of growth. Growth can be very sensitive to those sizes: making one residue 7% smaller cut one cycle's a hundredfold, and giving fragments that differ only in H their own sizes, in place of one, moved some onsets by over 200 K, in several functionals alike. Growth counts as the film's where it's near its composition, the precursor doesn't go on depositing with its residues, and no one foreign solid stays favoured, with over one atom a nm² of its foreign elements on the face, through all the doses (in unlimited growth, the precursor's) of the last cycle, or of most of the last ones where they swing. One usually is after some dose, so a real film may be impure. Growth doesn't count as self-limited where a longer dose of the precursor, or of a co-reactant with Al or Zn, was found to raise the deposit steeply, to several layers. All four functionals put every checked deposition from a halide, a carbonyl or RuO4 too far uphill, by about half of its enthalpy's mean size, so a lack of growth, or etching, may be false even where they agree. This model missed our pass mark against published processes (70% of each outcome right, and temperatures within 50 K, better than guessing their median and 75% in order). So did an earlier version, whose cases guided its changes. It ran at its own doses, on flat faces, and is fitted to no case, but wasn't built blind to any. Growth counted, self-limited or not, at any temperature that the paper tried, unless one foreign solid stayed favoured. The figures are rev-vdW-DF2's. Its new cases are too few for a pass. Of 6 processes that grew the metal, it grew it in 3, but all of those are just old cases with one more dose. In 6 that grew an oxide or a nitride, it grew no metal, but nothing else either. For 7 precursors, its temperatures of decomposition were a mean 219 K from the published ones (42% of the absolute temperature; +162 K with its sign), or 120 K (23%; +40 K) if their carbon can become graphite, against 85 K for guessing their median. Many of the published ones are only upper bounds, and one is disputed. On the old cases, which are no test of the changes, it grew the metal in 19 of the 24 that did (RPBE in 4, and rev-vdW-DF2 in 2 if every adsorbate crowds every other), and wrongly in 3 of the 11 that didn't. It was off by 78 K (16%; +58 K) in 18 lowest reported temperatures of growth, against 47 K for guessing, and by 267 K (50%; +255 K) in 8 of decomposition, or 126 K (24%; +37 K) with graphite, against 86 K. Temperatures outside 50 to 650 °C count as those ends, and without graphite 9 of the 15 precursors didn't decompose below 650 °C. Most of the processes that grew the metal burn the ligands of Ru, Rh or Ir, and none confirms the model's growth from a chloride, or of a silicide or an aluminide. The model also missed our pass mark on published processes for Co, Cu, Ni, Pt, W and four nitrides, with no silicide or aluminide among them. They were listed beforehand, but the model was then changed after runs on closely related cycles, and a few weren't calculated. In rev-vdW-DF2 it grew the metal in 13 of 15 that did (7 if every adsorbate crowds every other, and 4 in RPBE), though two of those were only a Cu precursor's own decomposition. The count stayed at 13 until more of nitrogen's steps were added, which made it 14, but that came after these results had been seen, so the gain is no test. It grew the metal in just 2 of 12 more that had been set aside as poorer tests. It grew a conducting nitride in 2 of 10 that did, and only from 450 °C. Of 28 that gave an oxide, another nitride or nothing, it wrongly grew the conductor in 11 (4 with that crowding), and nothing in 14. With O₂ or O₃ as the only co-reactant, all 12 processes of Co, Cu, Ni and W really gave oxides, but it gave the metal in 7. It was off by a mean 122 K (23% of the absolute temperature; +89 K with its sign) in 11 lowest reported temperatures of growth, most of all on the nitrides, against 79 K for guessing their median. In 11 temperatures of decomposition, many only bounds and none on Cu or Ni, it was off by 264 K (51%; +264 K), or 135 K (26%; +84 K) with graphite, against 66 K. Those figures count as 650 °C the 2 that didn't grow below that, and the 7 that didn't decompose (1 with graphite)."], "members": [{"member": "Si2Cl6 and then H2", "note": "Any metal from the precursor by itself grows at this compound face's rates, though it would soon cover the face, so such growth may be false. The precursor's carbon has no sink in the model's main runs, so any that stays shuts the face, and limits the growth by assumption. A lack of deposition by the precursor alone, or a window's upper end, is therefore no sign that it's stable. In the other limit, if its carbon can also become graphite with no barrier, which may be too easy, the precursor alone first goes on depositing at 550 °C in rev-vdW-DF2. Only bare C atoms and chains become graphite, so any other fragments can jam the face, and delay that by over 100 K. Near or below the simulated amounts of N*, DFT's layers rebuild the face or react, so their saturation is unsure, and a real face may go on reacting.", "rev-vdW-DF2": 0.0, "r²SCAN+rVV10": 0.0, "optB88-vdW": 0.0, "RPBE": 0.0}, {"member": "Si2H6", "note": "Any metal from the precursor by itself grows at this compound face's rates, though it would soon cover the face, so such growth may be false. The precursor's carbon has no sink in the model's main runs, so any that stays shuts the face, and limits the growth by assumption. A lack of deposition by the precursor alone, or a window's upper end, is therefore no sign that it's stable. In the other limit, if its carbon can also become graphite with no barrier, which may be too easy, the precursor alone first goes on depositing at 550 °C in rev-vdW-DF2. Only bare C atoms and chains become graphite, so any other fragments can jam the face, and delay that by over 100 K. At 225 °C in r²SCAN+rVV10 the cycles don't settle, but swing, and their mean is given. Such swings need the model's uniform layer, and may not be real. Near or below the simulated amounts of N*, DFT's layers rebuild the face or react, so their saturation is unsure, and a real face may go on reacting.", "rev-vdW-DF2": 0.0, "r²SCAN+rVV10": 0.0, "optB88-vdW": 0.0, "RPBE": 0.0}, {"member": "Si3H8", "note": "Any metal from the precursor by itself grows at this compound face's rates, though it would soon cover the face, so such growth may be false. The precursor's carbon has no sink in the model's main runs, so any that stays shuts the face, and limits the growth by assumption. A lack of deposition by the precursor alone, or a window's upper end, is therefore no sign that it's stable. In the other limit, if its carbon can also become graphite with no barrier, which may be too easy, the precursor alone first goes on depositing at 550 °C in rev-vdW-DF2. Only bare C atoms and chains become graphite, so any other fragments can jam the face, and delay that by over 100 K. At 225 °C in r²SCAN+rVV10 the cycles don't settle, but swing, and their mean is given. Such swings need the model's uniform layer, and may not be real. Near or below the simulated amounts of N*, DFT's layers rebuild the face or react, so their saturation is unsure, and a real face may go on reacting.", "rev-vdW-DF2": 0.0, "r²SCAN+rVV10": 0.0, "optB88-vdW": 0.0, "RPBE": 0.0}, {"member": "SiCl4 and then H2", "note": "Any metal from the precursor by itself grows at this compound face's rates, though it would soon cover the face, so such growth may be false. The precursor's carbon has no sink in the model's main runs, so any that stays shuts the face, and limits the growth by assumption. A lack of deposition by the precursor alone, or a window's upper end, is therefore no sign that it's stable. In the other limit, if its carbon can also become graphite with no barrier, which may be too easy, the precursor alone first goes on depositing at 550 °C in rev-vdW-DF2. Only bare C atoms and chains become graphite, so any other fragments can jam the face, and delay that by over 100 K. Near or below the simulated amounts of N*, DFT's layers rebuild the face or react, so their saturation is unsure, and a real face may go on reacting.", "rev-vdW-DF2": 0.0, "r²SCAN+rVV10": 0.0, "optB88-vdW": 0.0, "RPBE": 0.0}, {"member": "SiH2I2", "note": "Any metal from the precursor by itself grows at this compound face's rates, though it would soon cover the face, so such growth may be false. The precursor's carbon has no sink in the model's main runs, so any that stays shuts the face, and limits the growth by assumption. A lack of deposition by the precursor alone, or a window's upper end, is therefore no sign that it's stable. In the other limit, if its carbon can also become graphite with no barrier, which may be too easy, the precursor alone first goes on depositing at 550 °C in rev-vdW-DF2. Only bare C atoms and chains become graphite, so any other fragments can jam the face, and delay that by over 100 K. Near or below the simulated amounts of I* and N*, DFT's layers rebuild the face or react, so their saturation is unsure, and a real face may go on reacting.", "rev-vdW-DF2": 0.0, "r²SCAN+rVV10": 0.0, "optB88-vdW": 0.0, "RPBE": 0.0}, {"member": "SiH3CH3", "note": "Any metal from the precursor by itself grows at this compound face's rates, though it would soon cover the face, so such growth may be false. The precursor's carbon has no sink in the model's main runs, so any that stays shuts the face, and limits the growth by assumption. A lack of deposition by the precursor alone, or a window's upper end, is therefore no sign that it's stable. In the other limit, if its carbon can also become graphite with no barrier, which may be too easy, the precursor alone first goes on depositing at 550 °C in rev-vdW-DF2. Only bare C atoms and chains become graphite, so any other fragments can jam the face, and delay that by over 100 K. Near or below the simulated amounts of N*, DFT's layers rebuild the face or react, so their saturation is unsure, and a real face may go on reacting.", "rev-vdW-DF2": 0.0, "r²SCAN+rVV10": 0.0, "optB88-vdW": 0.0, "RPBE": 0.0}, {"member": "SiH3Cl", "note": "Any metal from the precursor by itself grows at this compound face's rates, though it would soon cover the face, so such growth may be false. The precursor's carbon has no sink in the model's main runs, so any that stays shuts the face, and limits the growth by assumption. A lack of deposition by the precursor alone, or a window's upper end, is therefore no sign that it's stable. In the other limit, if its carbon can also become graphite with no barrier, which may be too easy, the precursor alone first goes on depositing at 550 °C in rev-vdW-DF2. Only bare C atoms and chains become graphite, so any other fragments can jam the face, and delay that by over 100 K. Near or below the simulated amounts of Cl* and N*, DFT's layers rebuild the face or react, so their saturation is unsure, and a real face may go on reacting.", "rev-vdW-DF2": 0.0, "r²SCAN+rVV10": 0.0, "optB88-vdW": 0.0, "RPBE": 0.0}, {"member": "SiH3N(CH3)2", "note": "Any metal from the precursor by itself grows at this compound face's rates, though it would soon cover the face, so such growth may be false. At 525 °C in optB88-vdW the deposit rises in step with the precursor's dose, though the precursor alone deposits almost nothing. That run has only the shared steps, and may crowd the precursor's own O, N or Si differently, so either result may be false. The precursor's carbon has no sink in the model's main runs, so any that stays shuts the face, and limits the growth by assumption. A lack of deposition by the precursor alone, or a window's upper end, is therefore no sign that it's stable. In the other limit, if its carbon can also become graphite with no barrier, which may be too easy, the precursor alone first goes on depositing at 550 °C in rev-vdW-DF2. Only bare C atoms and chains become graphite, so any other fragments can jam the face, and delay that by over 100 K. Near or below the simulated amounts of N*, DFT's layers rebuild the face or react, so their saturation is unsure, and a real face may go on reacting.", "rev-vdW-DF2": 0.0, "r²SCAN+rVV10": 0.0, "optB88-vdW": 0.0, "RPBE": 0.0}, {"member": "SiH4", "note": "Any metal from the precursor by itself grows at this compound face's rates, though it would soon cover the face, so such growth may be false. The precursor's carbon has no sink in the model's main runs, so any that stays shuts the face, and limits the growth by assumption. A lack of deposition by the precursor alone, or a window's upper end, is therefore no sign that it's stable. In the other limit, if its carbon can also become graphite with no barrier, which may be too easy, the precursor alone first goes on depositing at 550 °C in rev-vdW-DF2. Only bare C atoms and chains become graphite, so any other fragments can jam the face, and delay that by over 100 K. At 125 °C in rev-vdW-DF2 the cycles don't settle, but swing, and their mean is given. Such swings need the model's uniform layer, and may not be real. Near or below the simulated amounts of N*, DFT's layers rebuild the face or react, so their saturation is unsure, and a real face may go on reacting.", "rev-vdW-DF2": 0.0, "r²SCAN+rVV10": 0.0, "optB88-vdW": 0.0, "RPBE": 0.0}, {"member": "SiH4 and then H2", "note": "Any metal from the precursor by itself grows at this compound face's rates, though it would soon cover the face, so such growth may be false. The precursor's carbon has no sink in the model's main runs, so any that stays shuts the face, and limits the growth by assumption. A lack of deposition by the precursor alone, or a window's upper end, is therefore no sign that it's stable. In the other limit, if its carbon can also become graphite with no barrier, which may be too easy, the precursor alone first goes on depositing at 550 °C in rev-vdW-DF2. Only bare C atoms and chains become graphite, so any other fragments can jam the face, and delay that by over 100 K. Near or below the simulated amounts of N*, DFT's layers rebuild the face or react, so their saturation is unsure, and a real face may go on reacting.", "rev-vdW-DF2": 0.0, "r²SCAN+rVV10": 0.0, "optB88-vdW": 0.0, "RPBE": 0.0}, {"member": "SiHCl3 and then H2", "note": "Any metal from the precursor by itself grows at this compound face's rates, though it would soon cover the face, so such growth may be false. The precursor's carbon has no sink in the model's main runs, so any that stays shuts the face, and limits the growth by assumption. A lack of deposition by the precursor alone, or a window's upper end, is therefore no sign that it's stable. In the other limit, if its carbon can also become graphite with no barrier, which may be too easy, the precursor alone first goes on depositing at 550 °C in rev-vdW-DF2. Only bare C atoms and chains become graphite, so any other fragments can jam the face, and delay that by over 100 K. Near or below the simulated amounts of Cl* and N*, DFT's layers rebuild the face or react, so their saturation is unsure, and a real face may go on reacting.", "rev-vdW-DF2": 0.0, "r²SCAN+rVV10": 0.0, "optB88-vdW": 0.0, "RPBE": 0.0}], "agreement": {"margin": 25.0, "all methods but RPBE": {"on_each_member's_sign": {"agree": 0, "disagree": 0, "too_close_to_tell": 11}, "on_each_pair's_order": {"agree": 0, "disagree": 0, "too_close_to_tell": 55}}, "all methods": {"on_each_member's_sign": {"agree": 0, "disagree": 0, "too_close_to_tell": 11}, "on_each_pair's_order": {"agree": 0, "disagree": 0, "too_close_to_tell": 55}}, "r²SCAN+rVV10 against rev-vdW-DF2": {"on_each_member's_sign": {"agree": 0, "disagree": 0, "too_close_to_tell": 11}, "on_each_pair's_order": {"agree": 0, "disagree": 0, "too_close_to_tell": 55}, "mean_difference": 0.0, "mean_absolute_difference_as_percent_of_the_mean_size": null, "mean_absolute_difference_in_changes_between_members_as_percent_of_their_mean_size": null}, "optB88-vdW against rev-vdW-DF2": {"on_each_member's_sign": {"agree": 0, "disagree": 0, "too_close_to_tell": 11}, "on_each_pair's_order": {"agree": 0, "disagree": 0, "too_close_to_tell": 55}, "mean_difference": 0.0, "mean_absolute_difference_as_percent_of_the_mean_size": null, "mean_absolute_difference_in_changes_between_members_as_percent_of_their_mean_size": null}, "RPBE against rev-vdW-DF2": {"on_each_member's_sign": {"agree": 0, "disagree": 0, "too_close_to_tell": 11}, "on_each_pair's_order": {"agree": 0, "disagree": 0, "too_close_to_tell": 55}, "mean_difference": 0.0, "mean_absolute_difference_as_percent_of_the_mean_size": null, "mean_absolute_difference_in_changes_between_members_as_percent_of_their_mean_size": null}}}]}